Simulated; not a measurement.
{"formula": "Gd2O2(CO3)", "space_group": "Ama2", "property": "Bader charges", "method": {"name": "r²SCAN, with Bader's analysis of the density", "program": "our DFT code", "known_error": "In our tests on over 100 crystals, our DFT code's and VASP's mean charges of an element differed by 0.01 e in the median, and by about 0.3 e at most, in perchlorates, where our DFT code's match a calculation with all the electrons."}, "notes": ["Sites are numbered by element in the order of the structure's list, and are given only where an element's atoms differ by 0.05 e or more.", "A Bader charge is not an oxidation state: in a salt it's usually smaller, and in an alloy it also counts how the atoms share the space.", "Our own script averages the atoms' charges, and gives any maximum of the density on a bond between two like atoms of a non-metal or metalloid to those atoms.", "The remaining notes are on the crystal's structure and ground state.", "The gap in r²SCAN is typically 20 to 30% too narrow, by our tests.", "r²SCAN can choose the wrong magnetic order, or give one to a crystal that really has none."], "values": {"mean_charges_e": {"Gd": 2.19, "C": 2.37, "O": -1.35}, "charges_of_unlike_sites_e": {"O1": -1.3, "O2": -1.39, "O3": -1.34}, "mean_basin_volumes_Å3": {"Gd": 14.5, "C": 3.3, "O": 13.8}}, "structure": {"cell": {"a": 15.332, "b": 6.688, "c": 3.951}, "sites": [["Gd", "8c", 0.0938, 0.1674, 0], ["C", "4b", 0.25, 0.0359, 0.3878], ["O", "4b", 0.25, 0.1254, 0.1043], ["O", "8c", 0.0573, 0.3318, 0.5024], ["O", "8c", 0.1757, 0.4932, 0.0225]], "relaxed_in": "r²SCAN", "starting_structure": "a guess, made by putting other elements into another crystal's structure, and relaxing or resizing it with learned potentials"}, "ground_state": {"method": "r²SCAN", "program": "our DFT code", "energy_above_hull_meV_per_atom": 0, "magnetic_order": "antiferromagnetic"}, "run_times": {"this_property": ["Our DFT code, r²SCAN single point with Bader charges (16 atoms, 200 k-points, spin-polarised): 1.8 min on 16 vCPUs (Intel Xeon)."]}}